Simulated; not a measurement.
{"formula": "Sr5In2P6", "space_group": "Pbam", "property": "band gap", "method": {"name": "HSE06, without phonons or spin–orbit coupling, but for the values that name the coupling", "program": "dft"}, "notes": ["HSE06's band edges were sought on its k-mesh, at points where the ground state's bands lie at or near their edges, and where its own levels pointed to a narrower gap. So a place that symmetry doesn't fix is usually taken from those bands, and is only rough.", "Coordinates of k are in the reciprocal axes of the conventional cell."], "structure": {"cell": {"a": 11.792, "b": 13.554, "c": 4.27}, "sites": [["Sr", "2a", 0, 0, 0], ["Sr", "4g", 0.0846, 0.2558, 0], ["Sr", "4g", 0.1776, 0.5131, 0], ["In", "4h", 0.1727, 0.7152, 0.5], ["P", "4g", 0.1617, 0.8202, 0], ["P", "4h", 0.0157, 0.4174, 0.5], ["P", "4h", 0.1546, 0.1015, 0.5]], "relaxed_in": "r²SCAN+rVV10", "starting_structure": "a guess, made by putting other elements into another crystal's structure, and relaxing or resizing it with learned potentials"}, "values": {"band_gap_eV": 0.99, "gap_type": "direct", "valence_top_at": "near k = (0, 0.41, 0)", "conduction_bottom_at": "near k = (0, 0.41, 0)", "least_direct_gap_eV": 0.99, "band_gap_with_spin_orbit_eV": 0.99}, "ground_state": {"method": "r²SCAN+rVV10", "program": "dft", "energy_above_hull_meV_per_atom": 0, "band_gap_eV": 0.58, "magnetic_order": "none"}, "notes_on_the_results": {"notes": ["Spin–orbit coupling doesn't change the gap in r²SCAN on this structure, and so is taken not to change HSE06's."], "on_the_method": {"known_error": "In our tests on 27 semiconductors to which it gave under 1 eV, HSE06 missed the measured gap by 0.2 eV on average."}}, "run_times": {"this_property": ["HSE06 single point with band energies (26 atoms, 12 k-points, bands at 6 k-points): 36 s on 32 vCPUs (AMD EPYC).", "r²SCAN single point (26 atoms, 12 k-points): 20 s on 4 vCPUs (AMD EPYC).", "r²SCAN single point (26 atoms, 72 k-points): 13 s on 16 vCPUs (AMD EPYC).", "r²SCAN single point with band energies, 3 runs (26 atoms, 40 k-points): from 18 s (bands at 13 k-points) to 32 s (bands at 70 k-points) on 16 vCPUs (AMD EPYC), summing to 75 s.", "r²SCAN+SOC single point with band energies (26 atoms, 24 k-points, with a search for the band edges over many further k-points): 43 s on 16 vCPUs (AMD EPYC).", "Together these used 55 vCPU-minutes.", "Of these, the runs added for a study of the band edges with spin–orbit coupling (methods run: r²SCAN, r²SCAN+SOC) used 36 vCPU-minutes.", "A calculation may also rest on runs that weren't added for it."]}}